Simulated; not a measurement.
{"formula": "Ba2Sb2O2Se3", "space_group": "C2/m", "property": "orbital make-up of the electronic states", "method": {"name": "r²SCAN+rVV10, with Löwdin's projections of the states", "program": "our DFT code", "known_error": "In our tests on 61 crystals, our DFT code and VASP agreed within 0.05 eV on a centre and 1 point on a share nine times in ten, but another choice of orbitals often changes a share by 10 to 60% of itself, and typically moves a centre by 0.1 eV, or by 0.3 for an early metal's d and 0.7 for a metal's p."}, "notes": ["Our DFT code projects the states on free atoms' orbitals, made orthogonal by Löwdin's method, and our own script averages over energy, so counts and shares are approximate.", "A shell's centre is the mean energy of the middle 80% of its filled states, over all its element's atoms, and its marks are the means around their 10% and 90% points. Its count includes its share of the bonds, so a formally empty shell has one too.", "What a shell has below the lowest energy that is counted, as in the 2s bands of N, O and F, is left out, so its count can be short.", "Energies are from the valence-band top, and states are counted down to −12 eV, or −17 for Ba 5p and Sb 5s. A shell may have gaps between its marks, so its centre is a mean and needn't be a level. Weight in a distant band can pull a mark far out, and the centre too.", "The shares of the highest filled and the lowest empty state are means over any states that are degenerate with them. Those within 0.3 eV can differ, since a flatter band nearby can outweigh that state.", "The rest of the states lies in shells that aren't named, such as most elements' outer s, or in no orbital, as between the atoms. Most metals' empty p shells aren't projected on, so their neighbours' counts and shares take in part of that weight.", "The empty d shell of Ba is projected on for the shares, and not for the counts.", "The d shell of Ba is wide enough to take in part of the neighbours' states, so its weight in the filled states can be too high.", "These states are calculated without spin–orbit coupling, which would split Ba 5p, Sb 5p and Se 4p.", "The remaining notes are on the crystal's structure and ground state.", "Without spin–orbit coupling, a narrow gap in r²SCAN+rVV10 of a compound of Sb, Te, Hg or Tl can be too wide as well as too narrow."], "values": {"filled_shells": {"Ba 5p": {"electrons_per_atom": 5.9, "centre_eV": -12.44, "lower_mark_eV": -13.1, "upper_mark_eV": -11.6}, "Sb 5s": {"electrons_per_atom": 1.7, "centre_eV": -7.9, "lower_mark_eV": -11.0, "upper_mark_eV": -1.4}, "Sb 5p": {"electrons_per_atom": 1.9, "centre_eV": -3.94, "lower_mark_eV": -5.1, "upper_mark_eV": -1.7}, "O 2p": {"electrons_per_atom": 5.1, "centre_eV": -3.53, "lower_mark_eV": -5.3, "upper_mark_eV": -2.1}, "Se 4p": {"electrons_per_atom": 4.8, "centre_eV": -2.3, "lower_mark_eV": -4.9, "upper_mark_eV": -1.0}}, "shares_within_0.3_eV_of_the_valence_band_top_percent": {"Se 4p": 69, "Sb 5s": 15, "Sb 5p": 7, "Ba 5d": 4, "O 2p": 3, "the rest": 3}, "shares_within_0.3_eV_of_the_conduction_band_bottom_percent": {"Sb 5p": 55, "Se 4p": 13, "Ba 5d": 10, "O 2p": 4, "Sb 5s": 1, "the rest": 16}, "shares_of_the_highest_filled_state_percent": {"Se 4p": 67, "Sb 5s": 16, "Ba 5d": 5, "Sb 5p": 5, "O 2p": 3, "the rest": 4}, "shares_of_the_lowest_empty_state_percent": {"Sb 5p": 56, "Ba 5d": 13, "Se 4p": 8, "O 2p": 4, "Sb 5s": 1, "the rest": 18}}, "structure": {"cell": {"a": 13.799, "b": 4.124, "c": 9.844, "beta": 124.41}, "sites": [["Ba", "4i", 0.0937, 0, 0.3903], ["Sb", "4i", 0.3129, 0, 0.8584], ["O", "4i", 0.3152, 0, 0.662], ["Se", "2a", 0, 0, 0], ["Se", "4i", 0.3586, 0, 0.2843]], "relaxed_in": "r²SCAN+rVV10", "starting_structure": "a guess, made by putting other elements into another crystal's structure, and relaxing or resizing it with learned potentials"}, "ground_state": {"method": "r²SCAN+rVV10", "program": "our DFT code", "energy_above_hull_meV_per_atom": 0, "magnetic_order": "none"}, "notes_on_the_results": {"notes": ["The highest energy at which Ba 5p holds most of the states is −11.90 eV, and the next band begins 2.50 eV above that."]}, "run_times": {"this_property": ["Our DFT code, r²SCAN+rVV10 single point with density of states, 2 runs (9 atoms, 7×7×7 k-mesh, 15×15×15 k-mesh for the density of states): 57 to 84 s each on 16 vCPUs (AMD EPYC).", "Of these, the runs added for the analysis of the shells (methods run: r²SCAN+rVV10) used 15 vCPU-minutes.", "Of these, the runs added for the analysis of the band edges (methods run: r²SCAN+rVV10) used 22 vCPU-minutes.", "A calculation may also rest on runs that weren't added for it."]}}